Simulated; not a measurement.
{"formula": "La2MnPt9", "space_group": "P4/mmm", "property": "altermagnetism and spin splitting", "method": {"name": "r²SCAN", "program": "dft", "known_error": "Its classing of a given order agreed with a second analysis for all 137 antiferromagnets in our tests, so it is as sure as the calculated order and structure."}, "notes": ["In the calculated order, spins are opposed in half of the Mn–Mn pairs at 4.14 Å and in all at 5.85 Å. The real crystal's pattern can be another.", "The values leave out spin–orbit coupling.", "The remaining notes are on the crystal's structure and ground state.", "r²SCAN can give a metal moments that are too large, or that the real one lacks, and can choose the wrong order."], "structure": {"cell": {"a": 4.138, "c": 12.286}, "sites": [["La", "2g", 0, 0, 0.325], ["Mn", "1a", 0, 0, 0], ["Pt", "1c", 0.5, 0.5, 0], ["Pt", "2e", 0, 0.5, 0.5], ["Pt", "2h", 0.5, 0.5, 0.3234], ["Pt", "4i", 0, 0.5, 0.1468]], "relaxed_in": "r²SCAN", "starting_structure": "a guess, made by putting other elements into a known structure and scaling its cell"}, "values": {"is_altermagnet": false, "largest_spin_moment_within_a_sphere_μB": 4.21}, "ground_state": {"method": "r²SCAN", "program": "dft", "energy_above_hull_meV_per_atom": 163, "magnetic_order": "antiferromagnetic"}, "notes_on_the_results": {"notes": ["It isn't an altermagnet, since a translation takes one spin's atoms to the other's, which makes the two spins' bands the same at every k-point. None of the orders that were searched is one."]}}